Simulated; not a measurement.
{"series": "Adsorption of TiCl4 on α-Al₂O₃(1-102)", "what_changes": "how the surface is ended", "about": "These values are gathered from the members' own records, and the series may have further members that aren't given here. A pair of members is compared in the methods that have both. The methods disagree on it if two put it in opposite orders, each by more than any stated margin, and it's otherwise too close to tell if one is within that margin. Signs are counted likewise. A percentage is null where the mean size is within the margin. Agreement between methods doesn't show that they're right.", "quantities": [{"quantity": "adsorption energy, in eV", "methods_and_checks": ["Plane-wave PAW DFT, with one adsorbate in a periodic slab's cell. A learned potential proposed the poses, r²SCAN+rVV10 relaxed the best, and the other functionals took its lowest structure, which they relaxed again on metals and left as it was elsewhere, so another form may be lower in them. Each value is for the lowest structure found in which the adsorbate stays whole, counted from the clean slab and the free adsorbate, and is negative for binding. A member that reacted in every start, or in effect in its lowest structure, is missing. Reactions weren't searched for and no barrier was calculated, so a member with no remark on a lower product may be only metastable too. Members can also differ in their cell, as each one's coverage shows, and unlike surfaces in their slab's thickness and in how fully they're ended."], "members": [{"member": "bare α-Al₂O₃(1-102)", "note": "0.8 per nm²; Ti bonded to the surface's O at 1.93 Å; its class is unchecked against measurements", "r²SCAN+rVV10": -3.01, "rev-vdW-DF2": -2.63, "RPBE-D3": -2.56, "HSE06-D3": -3.34, "ωB97M-V": -3.1}, {"member": "fluorinated α-Al₂O₃(1-102), with 8.2 terminal F and 8.2 bridging F per nm²", "note": "0.8 per nm²; Ti bonded to the surface's F at 2.05 Å, with 1 Al–F bond of the slab opened, reaching below the outermost atoms; counted from another form of the clean slab, 0.12 eV below its first in r²SCAN+rVV10; counted from a metastable form of the clean slab; the search also met a lower product of a reaction, at -2.42 eV in r²SCAN+rVV10; its class is unchecked against measurements", "r²SCAN+rVV10": -1.68, "rev-vdW-DF2": -1.3, "RPBE-D3": -1.05, "HSE06-D3": -1.72, "ωB97M-V": -1.65}, {"member": "hydroxylated α-Al₂O₃(1-102), with 4.1 terminal OH and 4.1 bridging OH per nm²", "note": "0.8 per nm²; Ti bonded to the surface's O at 1.91 Å, hydrogen-bonded, with 1 O–H bond of the slab opened; counted from a metastable form of the clean slab; its class is unchecked against measurements", "r²SCAN+rVV10": -2.59, "rev-vdW-DF2": -2.12, "RPBE-D3": -2.11, "HSE06-D3": -2.86, "ωB97M-V": -2.67}], "agreement": {"margin": 0.05, "all methods": {"on_each_member's_sign": {"agree": 3, "disagree": 0}, "on_each_pair's_order": {"agree": 3, "disagree": 0}}, "rev-vdW-DF2 against r²SCAN+rVV10": {"on_each_member's_sign": {"agree": 3, "disagree": 0}, "on_each_pair's_order": {"agree": 3, "disagree": 0}, "mean_difference": 0.41, "mean_absolute_difference_as_percent_of_the_mean_size": 16.9, "mean_absolute_difference_in_changes_between_members_as_percent_of_their_mean_size": 6.8}, "RPBE-D3 against r²SCAN+rVV10": {"on_each_member's_sign": {"agree": 3, "disagree": 0}, "on_each_pair's_order": {"agree": 3, "disagree": 0}, "mean_difference": 0.52, "mean_absolute_difference_as_percent_of_the_mean_size": 21.4, "mean_absolute_difference_in_changes_between_members_as_percent_of_their_mean_size": 13.5}, "HSE06-D3 against r²SCAN+rVV10": {"on_each_member's_sign": {"agree": 3, "disagree": 0}, "on_each_pair's_order": {"agree": 3, "disagree": 0}, "mean_difference": -0.213, "mean_absolute_difference_as_percent_of_the_mean_size": 8.8, "mean_absolute_difference_in_changes_between_members_as_percent_of_their_mean_size": 21.8}, "ωB97M-V against r²SCAN+rVV10": {"on_each_member's_sign": {"agree": 3, "disagree": 0}, "on_each_pair's_order": {"agree": 3, "disagree": 0}, "mean_difference": -0.0467, "mean_absolute_difference_as_percent_of_the_mean_size": 2.7, "mean_absolute_difference_in_changes_between_members_as_percent_of_their_mean_size": 9.0}}}]}